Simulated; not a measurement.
{"material": "amorphous Al₅₁Si₄₉ oxynitride with 34% N", "family": "silicate, aluminate and oxynitride glasses", "design": {"Al": 51, "Mg": 0, "Sr": 0, "La": 0, "Y": 0, "Sc": 0, "Ta": 0, "Ti": 0, "nitrogen": 34}, "nominal_atomic_percent": {"Al": 20.47, "Si": 19.67, "O": 39.51, "N": 20.35}, "method": "One small cell of this glass, which a learned potential quenched from the melt. r²SCAN in the DFT code relaxed the atoms without spin, in a cell whose volume the potential had set, and HSE06 was run on the result. A gap lies between a cell's highest filled and lowest empty levels at Γ, so tail and defect states count. The formation energy is from the elements' crystals and O₂ and N₂ molecules, with no correction. The quench is many orders of magnitude faster than any real melt's, and the glass has no hydrogen or pores, so a deposited film may be denser or lighter. This composition may crystallise, unmix or lose nitrogen when it is really melted.", "check_against_measurements": "None of these values has been checked against measurements.", "atoms_in_the_cell": {"Al": 16, "N": 16, "O": 32, "Si": 16}, "shows_crystalline_order": false, "formation_energy_ev_per_atom": -2.314, "r2scan_gap_ev": 3.428, "hse06_gap_ev": 4.352, "relaxation": {"converged": true, "steps": 6, "energy_change_ev": -0.102, "largest_force_left_ev_per_angstrom": 0.031}, "structure_from_the_learned_potential": {"cubic_cell_side_angstrom": 9.84, "positions_angstrom": {"Al": [[4.781, 6.884, 2.212], [3.936, 3.903, 7.09], [3.579, 0.206, 2.487], [5.931, 4.552, 9.691], [9.543, 9.121, 7.327], [6.433, 7.028, 5.082], [8.814, 4.289, 8.273], [7.529, 0.792, 2.679], [5.578, 1.274, 5.314], [5.892, 2.018, 0.64], [1.961, 7.644, 3.242], [4.71, 6.918, 8.022], [6.097, 9.173, 7.414], [2.665, 2.616, 4.319], [0.778, 0.805, 2.306], [1.891, 1.757, 7.175]], "N": [[2.04, 3.208, 6.03], [8.162, 5.297, 2.293], [0.164, 7.201, 3.459], [4.296, 5.308, 5.847], [5.117, 2.756, 6.318], [4.162, 1.217, 0.854], [5.085, 8.58, 8.902], [3.091, 7.929, 4.773], [4.61, 8.645, 1.979], [7.845, 3.559, 6.875], [0.484, 5.113, 7.488], [6.039, 3.616, 1.423], [6.656, 3.946, 4.228], [1.413, 1.567, 0.638], [9.466, 4.484, 4.687], [6.701, 0.284, 0.824]], "O": [[7.889, 9.013, 8.241], [2.281, 0.261, 6.399], [3.624, 0.861, 4.219], [6.814, 0.962, 6.861], [9.391, 8.959, 5.617], [5.906, 6.222, 0.961], [0.558, 7.845, 8.133], [6.134, 2.782, 8.854], [3.004, 6.375, 2.173], [2.96, 2.534, 8.435], [7.396, 8.111, 4.111], [5.366, 6.204, 3.763], [9.095, 9.782, 3.05], [0.96, 4.914, 2.266], [7.68, 5.277, 9.373], [5.79, 7.531, 6.687], [4.757, 5.142, 8.483], [2.865, 6.79, 7.415], [4.825, 9.676, 6.085], [1.444, 1.971, 3.354], [8.103, 7.703, 0.749], [2.986, 3.874, 0.854], [1.95, 9.276, 2.515], [9.218, 0.243, 0.355], [0.392, 0.957, 7.909], [7.555, 5.946, 5.774], [8.168, 2.408, 2.427], [3.914, 3.688, 3.722], [1.735, 6.036, 9.739], [1.78, 5.749, 5.191], [6.289, 0.914, 3.821], [9.157, 2.916, 9.296]], "Si": [[2.164, 5.229, 1.26], [5.036, 4.6, 4.444], [6.533, 2.562, 7.251], [0.093, 1.539, 9.466], [2.868, 2.312, 0.275], [7.871, 4.426, 5.395], [5.061, 9.381, 0.546], [7.253, 3.763, 2.573], [9.614, 5.519, 3.246], [1.31, 6.443, 8.205], [3.356, 9.481, 5.405], [8.992, 8.436, 4.127], [3.101, 6.493, 5.717], [0.903, 4.545, 5.883], [7.918, 9.161, 0.048], [7.584, 6.185, 0.96]]}}, "structure_relaxed_by_dft": {"cubic_cell_side_angstrom": 9.84, "positions_angstrom": {"Al": [[4.786, 6.861, 2.218], [3.903, 3.904, 7.053], [3.633, 0.204, 2.505], [5.926, 4.542, 9.691], [9.569, 9.117, 7.331], [6.453, 7.034, 5.055], [8.806, 4.278, 8.276], [7.548, 0.806, 2.721], [5.528, 1.274, 5.28], [5.888, 2.003, 0.625], [1.956, 7.661, 3.234], [4.738, 6.9, 7.982], [6.091, 9.183, 7.393], [2.673, 2.635, 4.332], [0.792, 0.844, 2.363], [1.884, 1.753, 7.178]], "N": [[2.076, 3.236, 6.053], [8.162, 5.291, 2.293], [0.166, 7.202, 3.45], [4.324, 5.338, 5.85], [5.092, 2.759, 6.292], [4.156, 1.205, 0.876], [5.098, 8.558, 8.887], [3.069, 7.942, 4.775], [4.617, 8.62, 1.971], [7.818, 3.578, 6.878], [0.481, 5.113, 7.49], [6.061, 3.595, 1.411], [6.669, 3.936, 4.227], [1.391, 1.582, 0.686], [9.476, 4.485, 4.689], [6.684, 0.279, 0.812]], "O": [[7.897, 9.011, 8.223], [2.251, 0.266, 6.378], [3.636, 0.879, 4.231], [6.793, 0.969, 6.838], [9.41, 8.933, 5.625], [5.903, 6.21, 0.953], [0.584, 7.845, 8.153], [6.107, 2.772, 8.835], [3.006, 6.367, 2.165], [2.938, 2.505, 8.462], [7.402, 8.141, 4.093], [5.377, 6.195, 3.758], [9.112, 9.797, 3.078], [0.952, 4.897, 2.26], [7.671, 5.272, 9.377], [5.807, 7.541, 6.659], [4.748, 5.134, 8.479], [2.865, 6.774, 7.403], [4.797, 9.685, 6.107], [1.414, 2.028, 3.407], [8.09, 7.702, 0.74], [2.983, 3.858, 0.863], [1.98, 9.315, 2.546], [9.201, 0.237, 0.35], [0.4, 0.961, 7.927], [7.585, 5.965, 5.729], [8.2, 2.409, 2.461], [3.917, 3.704, 3.728], [1.741, 6.013, 9.739], [1.772, 5.766, 5.193], [6.248, 0.92, 3.787], [9.154, 2.905, 9.297]], "Si": [[2.165, 5.211, 1.266], [5.057, 4.587, 4.46], [6.507, 2.561, 7.229], [0.089, 1.533, 9.487], [2.856, 2.29, 0.29], [7.873, 4.431, 5.387], [5.062, 9.348, 0.534], [7.259, 3.75, 2.578], [9.613, 5.519, 3.238], [1.322, 6.434, 8.209], [3.346, 9.494, 5.408], [8.996, 8.436, 4.135], [3.103, 6.499, 5.707], [0.908, 4.556, 5.883], [7.904, 9.161, 0.029], [7.579, 6.179, 0.961]]}}, "run_times": ["a learned potential's quench at 7 K/ps in LAMMPS, 4 melts to a run, 4 runs (399 to 401 atoms): 4,269 to 4,838 s each on 4 vCPUs (AMD EPYC).", "a learned potential's quench of 6 small cells in LAMMPS (80 atoms): 270 s on 4 vCPUs (AMD EPYC).", "r²SCAN relaxation, 6 runs (80 to 82 atoms): 17 to 44 s each on 16 vCPUs (Intel Xeon).", "r²SCAN single point, 6 runs (80 to 82 atoms): 6 to 11 s each on 16 vCPUs (AMD EPYC, Intel Xeon).", "HSE06 single point, 6 runs (80 to 82 atoms): 21 to 29 s each on 16 vCPUs (Intel Xeon)."]}